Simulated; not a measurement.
{"property": "nucleation of a metal on a surface: a small cluster", "metal": "Rh", "atoms": 2, "substrate": "bare C54-TiSi₂(001)", "series": ["Rh clusters on bare C54-TiSi₂(001), by the number of atoms", "Clusters of 2 atoms on bare C54-TiSi₂(001), by the metal", "Clusters of 2 Rh atoms, by the substrate"], "slab": "The slab was cut from the bulk crystal, with 4 atomic layers. The lowest 2 are held at the bulk's places. Its cell has 96 atoms. This four-layer slab takes a slight (2×1) distortion, which is calculated and not a measured one. This clean face is only metastable. ", "method": "Plane-wave PAW DFT, with a dipole correction, a 3×3 k-mesh and 0.15 eV of Gaussian smearing, from which the energies are extrapolated to none. r²SCAN+rVV10 (cutoff 450 eV) chose the structures. RPBE (420 eV) and PBEsol (420 eV) relaxed those again wherever they give a value, with no wider search. All are on r²SCAN+rVV10's lattice. In the DFT code each final energy had a search for lower electronic states with collinear spins, which doesn't try every magnetic order. There is no spin–orbit, zero-point or thermal term, and no vibrations were calculated. The free atom is in each method's lowest state, which needn't be the real atom's.", "search": "The learned potentials PET-MAD-S v1.6.0 and PET-OMat-S v1.0.0 (with D3) and a third one relaxed 486 random, grown and altered starts, some of them as deep as the lone adatom, and any that split or came within 4.3 Å of its periodic image was dropped. r²SCAN+rVV10 at 450 eV on a 2×2 k-mesh shifted off Γ began to relax 16 of their low structures, and went on with 6, of which 3 had the full settings. A potential also chose some of the relaxations' steps, but every structure here ends on DFT's own forces (at most 0.06 eV/Å, or 0.08 in the other relaxed methods). The lone adatom was relaxed from a structure that another search had found.", "definitions": "On the learned potentials most of this metal's clusters break bonds of this surface, so flat and heaped ones aren't compared. The energies are of the lowest structure that was met by relaxing clusters onto the surface, and include any reaction, so the binding against free atoms is only a lower bound. A positive binding is a gain.", "known_errors": "This method missed our own marks against measurements. In r²SCAN+rVV10, dimers' binding on metals had a median error of 47% (0.09 eV; always guessing the measured median gives 34%), too strong in 6 of 14, with the right sign in 10 of 11 changes over 0.1 eV. Lone atoms' binding, nearly all on metals, had a median error of 26% (0.53 eV; always guessing the measured median gives 15%), too strong in 21 of 26, with the right sign in 48 of 62 changes over 0.1 eV. Whether the flat cluster of six is the lower gave the observed wetting in 50 of 59 pairs, and wrongly said 'wets' in 9 and 'does not wet' in 0, while guessing that metals alone are wetted gets 50. No nitride, silica or passivated face was among these. A search of twice the effort from another seed, on 5 random pairs of this sort, ended over 0.1 eV lower for 3 of 10 structures and as much higher for 1 (by at most 0.6 eV, or 4% of that one's binding against free atoms).", "doubts": ["Some of these results are doubtful; see the notes after them."], "energies_eV": {"binding per atom, against lone adatoms": {"r²SCAN+rVV10": -0.05, "RPBE": 0.07, "PBEsol": 0.32}, "energy per atom over the bulk metal": {"r²SCAN+rVV10": -1.9, "RPBE": -1.52, "PBEsol": -1.59}, "binding per atom, against free atoms": {"r²SCAN+rVV10": 7.69, "RPBE": 6.51, "PBEsol": 8.27}}, "agreement_on_the_sign": {"binding per atom, against lone adatoms": "the methods disagree"}, "structures_in_r²SCAN+rVV10": {"surface_cell_ang": [[12.55, 0.0], [-1.76, 12.49]], "lowest": {"shape": "a line", "distances_between_neighbours_ang": [2.72], "each_atom's_nearest_in_the_slab_ang": ["Si 2.30, Si 2.34, Si 2.35, Si 2.42, Si 2.47", "Si 2.34, Si 2.36, Si 2.38, Si 2.44, Si 2.47, Ti 2.59"], "heights_over_the_clean_slab's_highest_atom_but_H_ang": [-0.35, -0.25], "slab_bonds_parted": {"Si–Si": 6, "Si–Ti": 4}, "largest_move_of_a_slab_atom_but_H_ang": 1.51, "bader_charge_e": -3.04, "atoms'_Hirshfeld_moments_muB": [0.0, 0.0], "moment_of_the_cell_muB": 0.0, "work_function_eV": 4.22, "binding_within_the_cluster_lifted_off_and_frozen_eV": 1.82, "binding_of_that_frozen_cluster_to_the_slab_eV": 13.55, "distance_to_its_periodic_image_ang": 10.0, "atoms_from_its_middle_ang": ["Rh -1.29 -0.42 -0.05", "Rh 1.29 0.42 0.05"], "nearest_slab_atoms_ang": ["Si -2.51 -0.03 -1.96", "Si 2.94 -0.77 1.21", "Si -0.54 1.49 1.08", "Si -1.79 -2.33 1.22", "Si 2.01 1.51 -1.94", "Si 0.30 -0.73 -1.85", "Si 3.59 1.31 0.06", "Si -3.66 -1.09 0.16", "Ti 1.63 2.97 0.32", "Ti 0.78 -2.21 0.41", "Ti -3.36 1.48 0.18", "Ti -1.52 -2.74 -1.81", "Ti 2.99 -1.17 -1.78", "Ti -0.63 1.95 -1.78"]}}, "lone_adatom": {"binding_against_the_free_atom_eV": {"r²SCAN+rVV10": 7.74, "RPBE": 6.44, "PBEsol": 7.95}, "in_r²SCAN+rVV10": {"each_atom's_nearest_in_the_slab_ang": ["Si 2.30, Si 2.35, Si 2.38, Si 2.41, Si 2.57"], "heights_over_the_clean_slab's_highest_atom_but_H_ang": [-0.37], "slab_bonds_parted": {"Si–Si": 8, "Si–Ti": 4}, "largest_move_of_a_slab_atom_but_H_ang": 1.38, "bader_charge_e": -1.38, "atoms'_Hirshfeld_moments_muB": [0.0], "moment_of_the_cell_muB": 0.0, "work_function_eV": 4.22}}, "free_atom's_unpaired_electrons": {"r²SCAN+rVV10": 3.0, "RPBE": 3.0, "PBEsol": 3.0}, "bulk_metal_cohesive_energy_eV": {"r²SCAN+rVV10": 5.79, "RPBE": 4.99, "PBEsol": 6.68}, "clean_slab_in_r²SCAN+rVV10": {"work_function_eV": 3.84}, "notes_on_the_results": {"doubts": ["Under the lone adatom, a slab atom over 4.5 Å away moved by 1.2 Å, so its energy may include a change of the surface itself.", "Under the lowest cluster, a slab atom over 4.5 Å away moved by 0.5 Å, so its energy may include a change of the surface itself.", "On the learned potentials, bonds of the slab parted under 91% of the clusters of four that were let down on it. Such structures are many, so a lower one may well have been missed, for the lone adatom too."]}, "run_times": ["relaxations with a learned potential, and not DFT, 3 runs (97 to 98 atoms): 7 to 11 s each on one shared H100.", "search for a cluster's structures on the learned potential PET-MAD-S v1.6.0, 2 runs (97 to 98 atoms): 457 to 1,033 s each on 8 vCPUs (AMD EPYC).", "search for a cluster's structures on the learned potential PET-OMat-S v1.0.0, 2 runs (97 to 98 atoms): 278 to 518 s each on 8 vCPUs (AMD EPYC).", "r²SCAN+rVV10 points of a first look at a cluster, in the DFT code, 9 runs (97 to 98 atoms): 147 to 301 s each on 16 vCPUs (AMD EPYC, Intel Xeon).", "r²SCAN+rVV10 points of a first look at a cluster (first steps chosen on PET-MAD-S v1.6.0, corrected to them), in the DFT code, 3 runs (97 to 98 atoms): 155 to 237 s each on 16 vCPUs (AMD EPYC, Intel Xeon).", "r²SCAN+rVV10 points of a first look at a cluster (first steps chosen on PET-OMat-S v1.0.0, corrected to them), in the DFT code, 4 runs (97 to 98 atoms): 133 to 343 s each on 16 vCPUs (AMD EPYC, Intel Xeon).", "r²SCAN+rVV10 points that relax a cluster, with the search for lower states, in the DFT code (98 atoms): 1,643 s on 32 vCPUs (Intel Xeon).", "search for a cluster's structures at the lone adatom's depth, on the learned potential PET-MAD-S v1.6.0, 2 runs (98 atoms): 107 to 139 s each on 16 vCPUs (Intel Xeon).", "search for a cluster's structures at the lone adatom's depth, on the learned potential PET-OMat-S v1.0.0, 2 runs (98 atoms): 96 to 113 s each on 16 vCPUs (AMD EPYC).", "r²SCAN+rVV10 points of a first look at a cluster (first steps chosen on PET-MAD-S v1.6.0, corrected to them), in the DFT code, 4 runs (98 atoms): 23 to 46 s each on one H100.", "r²SCAN+rVV10 points of a first look at a cluster (first steps chosen on PET-OMat-S v1.0.0, corrected to them), in the DFT code, 4 runs (98 atoms): 20 to 36 s each on one H100.", "r²SCAN+rVV10 points that relax a cluster (first steps chosen on PET-MAD-S v1.6.0, corrected to them), in the DFT code, 2 runs (98 atoms): 15 to 21 s each on one H100.", "r²SCAN+rVV10 points that relax a cluster (first steps chosen on PET-OMat-S v1.0.0, corrected to them), in the DFT code, 2 runs (98 atoms): 19 to 21 s each on one H100.", "r²SCAN+rVV10 points that relax a cluster, with the search for lower states (first steps chosen on PET-MAD-S v1.6.0, corrected to them), in the DFT code, 2 runs (98 atoms): 63 to 70 s each on one H100.", "RPBE points that relax a cluster, with the search for lower states (first steps chosen on PET-MAD-S v1.6.0, corrected to them), in the DFT code (98 atoms): 33 s on one H100.", "PBEsol points that relax a cluster, with the search for lower states (first steps chosen on PET-MAD-S v1.6.0, corrected to them), in the DFT code (98 atoms): 46 s on one H100.", "r²SCAN+rVV10 single points of a cluster lifted off its slab, with the search for lower states, in the DFT code (2 atoms): 22 s on one H100.", "r²SCAN+rVV10 relaxation of a clean slab (96 atoms): 940 s on 16 vCPUs (AMD EPYC).", "test of whether clusters break a slab's bonds, on the learned potential PET-MAD-S v1.6.0 (100 atoms): 303 s on 4 vCPUs (AMD EPYC).", "test of whether clusters break a slab's bonds, on the learned potential PET-OMat-S v1.0.0 (100 atoms): 166 s on 4 vCPUs (AMD EPYC).", "drawing of a cluster's random starts, 5 runs (97 to 99 atoms): 2 to 3 s each on 4 vCPUs (AMD EPYC).", "r²SCAN+rVV10 points that relax a cluster (first steps chosen on PET-MAD-S v1.6.0, corrected to them), in the DFT code (97 atoms): 80 s on 8 vCPUs (AMD EPYC).", "r²SCAN+rVV10 points that relax a cluster, with the search for lower states (first steps chosen on PET-MAD-S v1.6.0, corrected to them), in the DFT code (97 atoms): 385 s on 32 vCPUs (AMD EPYC).", "RPBE relaxation of a clean slab, 2 runs (96 atoms): 62 to 275 s each on 16 vCPUs (AMD EPYC).", "RPBE points that relax a cluster, with the search for lower states (first steps chosen on PET-MAD-S v1.6.0, corrected to them), in the DFT code (97 atoms): 201 s on 32 vCPUs (AMD EPYC).", "PBEsol relaxation of a clean slab, 2 runs (96 atoms): 104 to 673 s each on 16 vCPUs (Intel Xeon).", "PBEsol points that relax a cluster, with the search for lower states (first steps chosen on PET-MAD-S v1.6.0, corrected to them), in the DFT code (97 atoms): 221 s on 32 vCPUs (Intel Xeon).", "r²SCAN+rVV10 points that relax a cluster, with the search for lower states, in the DFT code (97 atoms): 60 s on one H100.", "RPBE points that relax a cluster, with the search for lower states, in the DFT code (97 atoms): 37 s on one H100.", "PBEsol points that relax a cluster, with the search for lower states, in the DFT code (97 atoms): 28 s on one H100.", "r²SCAN+rVV10 single point of a clean slab, with the search for lower states, in the DFT code (96 atoms): 732 s on 16 vCPUs (AMD EPYC).", "r²SCAN+rVV10 states of a free atom in the DFT code (1 atoms): 35 s on 8 vCPUs (AMD EPYC).", "r²SCAN+rVV10 relaxation of a bulk metal in the DFT code (1 atoms): 9 s on 8 vCPUs (AMD EPYC).", "RPBE single point of a clean slab, with the search for lower states, in the DFT code (96 atoms): 512 s on 16 vCPUs (AMD EPYC).", "RPBE states of a free atom in the DFT code (1 atoms): 13 s on 8 vCPUs (AMD EPYC).", "RPBE relaxation of a bulk metal in the DFT code (1 atoms): 8 s on 8 vCPUs (AMD EPYC).", "PBEsol single point of a clean slab, with the search for lower states, in the DFT code (96 atoms): 414 s on 16 vCPUs (Intel Xeon).", "PBEsol states of a free atom in the DFT code (1 atoms): 15 s on 8 vCPUs (AMD EPYC).", "PBEsol relaxation of a bulk metal in the DFT code (1 atoms): 8 s on 8 vCPUs (AMD EPYC)."]}